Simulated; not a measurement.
{"series": "Core-level shifts of the host's atoms around native defects in orthorhombic Si₂N₂O", "what_changes": "the defect, its site and its charge", "about": "These values are gathered from the members' own records, and the series may have further members that aren't given here. A pair of members is compared in the methods that have both. The methods disagree on it if two put it in opposite orders, each by more than any stated margin, and it's otherwise too close to tell if one is within that margin. Signs are counted likewise. A percentage is null where the mean size is within the margin. Agreement between methods doesn't show that they're right.", "quantities": [{"quantity": "the N 1s shift of any N that is bonded to H, or else of the defect's own N, or else of the one whose bonds it changes most, or if our count of bonds finds none, of the one within 5.5 Å that has the largest initial-state shift, against its own site in the perfect crystal (or, if it's on none, the mean of the sites), in eV", "methods_and_checks": ["Each is a ΔSCF shift in VASP, with a whole core hole, on r²SCAN's structure in a cell of 160 sites, and is positive for a higher binding energy. A small v is a vacancy. This method missed its lab check: r²SCAN's shifts of hosts' atoms were a mean 56% off those measured for the same bonds at surfaces, at interfaces and in films, mostly too large at charged defects and too small at neutral ones, and its shifts of guests were 89% off. That of Si–H in silicon had the wrong sign, and no metal's line was checked."], "members": [{"member": "N_O(-1)", "note": "The N is part of the defect itself, on no site of N's own or sharing one, and has 2 Si at 1.62 Å.", "r²SCAN": -3.37, "HSE06": -3.44, "PBEsol": -3.27}, {"member": "N_O–N_O(0)", "note": "The N is part of the defect itself, on no site of N's own or sharing one, and has 1 N at 1.57 Å and 2 Si at 1.74 Å. Another N's initial-state shift in r²SCAN is the other way, -0.63 eV against this one's +0.86.", "r²SCAN": 0.54, "HSE06": 0.57, "PBEsol": 0.54}, {"member": "N_O–O_N(0)", "note": "The N is part of the defect itself, on no site of N's own or sharing one, and has 2 Si at 1.59 to 1.63 Å.", "r²SCAN": -2.31, "HSE06": -2.37, "PBEsol": -2.24}, {"member": "N_O–v_O(+1)", "note": "The N is part of the defect itself, on no site of N's own or sharing one, and has 2 Si at 1.61 Å. Another N shifts the other way, by +1.42 eV in r²SCAN.", "r²SCAN": -2.11, "HSE06": -2.18, "PBEsol": -2.03}, {"member": "N_O–v_O(-1)", "note": "The N is part of the defect itself, on no site of N's own or sharing one, and has 2 Si at 1.62 Å.", "r²SCAN": -3.34, "HSE06": -3.4, "PBEsol": -3.23}, {"member": "O_N(+1)", "note": "The N is on or near a site of its own, 2.8 Å from the nearest part of the defect, and has 3 Si at 1.70 to 1.74 Å. It was chosen for its initial-state shift.", "r²SCAN": 0.94, "HSE06": 0.95, "PBEsol": 0.91}, {"member": "O_N–v_Si(-1)", "note": "The N is on or near a site of its own, 1.2 Å from the nearest part of the defect, and has 1 N at 1.57 Å and 2 Si at 1.74 to 1.80 Å. Another N's initial-state shift in r²SCAN is the other way, -1.87 eV against this one's +0.38.", "r²SCAN": 0.03, "HSE06": 0.08, "PBEsol": 0.06}, {"member": "O_N–v_Si(-3)", "note": "The N is on or near a site of its own, 1.9 Å from the nearest part of the defect, and has 2 Si at 1.61 to 1.62 Å.", "r²SCAN": -4.4, "HSE06": -4.46, "PBEsol": -4.26}, {"member": "v_N(+1)", "note": "The N is on or near a site of its own, 2.7 Å from the nearest part of the defect, and has 3 Si at 1.70 to 1.75 Å. It was chosen for its initial-state shift.", "r²SCAN": 0.85, "HSE06": 0.87}, {"member": "v_N(+3)", "note": "The N is on or near a site of its own, 4.5 Å from the nearest part of the defect, and has 4 Si at 1.79 to 2.04 Å. In the search for starts, the same atoms had a lower state as another defect, so this one is metastable. ", "r²SCAN": 2.64, "HSE06": 2.68, "PBEsol": 2.58}, {"member": "v_N(-1)", "note": "The N is on or near a site of its own, 2.8 Å from the nearest part of the defect, and has 3 Si at 1.70 to 1.93 Å. It was chosen for its initial-state shift.", "r²SCAN": -1.57, "HSE06": -1.57, "PBEsol": -1.49}, {"member": "v_O(+2)", "note": "The N is on or near a site of its own, 2.7 Å from the nearest part of the defect, and has 3 Si at 1.64 to 1.77 Å. It was chosen for its initial-state shift.", "r²SCAN": 2.03, "HSE06": 2.05, "PBEsol": 1.95}, {"member": "v_O(-2)", "note": "The N is on or near a site of its own, 2.8 Å from the nearest part of the defect, and has 3 Si at 1.67 to 1.77 Å. It was chosen for its initial-state shift.", "r²SCAN": -2.64, "HSE06": -2.68, "PBEsol": -2.51}, {"member": "v_O(0)", "note": "The N is on or near a site of its own, 2.5 Å from the nearest part of the defect, and has 3 Si at 1.73 to 1.76 Å. It was chosen for its initial-state shift.", "r²SCAN": -0.05, "HSE06": -0.04, "PBEsol": -0.05}, {"member": "v_O–v_O(+2)", "note": "The N is on or near a site of its own, 2.7 Å from the nearest part of the defect, and has 3 Si at 1.65 to 1.77 Å. It was chosen for its initial-state shift.", "r²SCAN": 2.02, "HSE06": 2.04, "PBEsol": 1.95}, {"member": "v_O–v_O(-2)", "note": "The N is on or near a site of its own, 2.7 Å from the nearest part of the defect, and has 3 Si at 1.70 to 1.76 Å. It was chosen for its initial-state shift.", "r²SCAN": -2.2, "HSE06": -2.23, "PBEsol": -2.1}, {"member": "v_O–v_O(0)", "note": "The N is on or near a site of its own, 2.6 Å from the nearest part of the defect, and has 3 Si at 1.74 to 1.76 Å. It was chosen for its initial-state shift.", "r²SCAN": -0.16, "HSE06": -0.16, "PBEsol": -0.15}, {"member": "v_O–v_Si(-2)", "note": "The N is on or near a site of its own, 1.9 Å from the nearest part of the defect, and has 2 Si at 1.62 Å.", "r²SCAN": -4.16, "HSE06": -4.2, "PBEsol": -4.0}, {"member": "v_Si(-4)", "note": "The N is on or near a site of its own, 1.6 Å from the nearest part of the defect, and has 2 Si at 1.59 Å.", "r²SCAN": -5.61, "HSE06": -5.68, "PBEsol": -5.43}, {"member": "v_Si(0)", "note": "The N is part of the defect itself, on no site of N's own or sharing one, and has 2 N at 1.30 to 1.33 Å. With the hole the lowest empty level lies only 0.04 eV in r²SCAN above the highest filled one, at this k-point. So some charge may have fallen towards that hole, or another final state may lie close by, and this shift is less sure.", "r²SCAN": 3.83}]}, {"quantity": "the Si 2p shift of the defect's own Si, or else of the one whose bonds it changes most, or if our count of bonds finds none, of the one within 5.5 Å that has the largest initial-state shift, against its own site in the perfect crystal (or, if it's on none, the mean of the sites), in eV", "methods_and_checks": ["Each is a ΔSCF shift in VASP, with a whole core hole, on r²SCAN's structure in a cell of 160 sites, and is positive for a higher binding energy. A small v is a vacancy. This method missed its lab check: r²SCAN's shifts of hosts' atoms were a mean 56% off those measured for the same bonds at surfaces, at interfaces and in films, mostly too large at charged defects and too small at neutral ones, and its shifts of guests were 89% off. That of Si–H in silicon had the wrong sign, and no metal's line was checked. In our tests on a few gas molecules, the frozen core of this PAW file for Si made Si 2p shifts about 10% larger than all-electron ΔSCF's in PySCF with bonds to F or Cl, and about 20% with bonds to O."], "members": [{"member": "N_O(-1)", "note": "The Si is on or near a site of its own, 1.6 Å from the nearest part of the defect, and has 4 N at 1.62 to 1.77 Å.", "r²SCAN": -1.94, "HSE06": -1.94, "PBEsol": -1.86}, {"member": "N_O–N_O(+2)", "note": "The Si is on or near a site of its own, 1.9 Å from the nearest part of the defect, and has 4 N at 1.68 to 1.95 Å. With the hole the lowest empty level lies only 0.17 eV in r²SCAN and 0.13 eV in PBEsol above the highest filled one, at this k-point, and the far atoms feel only part of the charge that they do of a hole in the perfect crystal (71% in r²SCAN and 67% in PBEsol). So some charge may have fallen towards that hole, or another final state may lie close by, and this shift is less sure.", "r²SCAN": 1.46, "HSE06": 1.65, "PBEsol": 1.4}, {"member": "N_O–N_O(0)", "note": "The Si is on or near a site of its own, 1.7 Å from the nearest part of the defect, and has 4 N at 1.70 to 1.74 Å.", "r²SCAN": -0.45, "HSE06": -0.43, "PBEsol": -0.41}, {"member": "N_O–O_N(0)", "note": "The Si is on or near a site of its own, 1.6 Å from the nearest part of the defect, and has 4 N at 1.63 to 1.75 Å. Another Si's initial-state shift in r²SCAN is the other way, +0.82 eV against this one's -1.07.", "r²SCAN": -1.2, "HSE06": -1.21, "PBEsol": -1.13}, {"member": "N_O–v_O(+1)", "note": "The Si is on or near a site of its own, 1.6 Å from the nearest part of the defect, and has 4 N at 1.61 to 1.79 Å. Another Si's initial-state shift in r²SCAN is the other way, +1.17 eV against this one's -0.45.", "r²SCAN": -0.6, "HSE06": -0.6, "PBEsol": -0.55}, {"member": "N_O–v_O(-1)", "note": "The Si is on or near a site of its own, 1.6 Å from the nearest part of the defect, and has 4 N at 1.62 to 1.77 Å.", "r²SCAN": -1.96, "HSE06": -1.97, "PBEsol": -1.87}, {"member": "O_N(+1)", "note": "The Si is on or near a site of its own, 1.8 Å from the nearest part of the defect, and has 2 O at 1.60 to 1.80 Å and 2 N at 1.69 Å.", "r²SCAN": 1.6, "HSE06": 1.63, "PBEsol": 1.53}, {"member": "O_N(-1)", "note": "The Si is on or near a site of its own, 1.4 Å from the nearest part of the defect, and has 2 O at 1.70 to 1.71 Å, 2 N at 1.83 to 1.85 Å and 1 Si at 2.49 Å.", "r²SCAN": -1.17, "HSE06": -1.14, "PBEsol": -1.12}, {"member": "O_N–O_N(-2)", "note": "The Si is on or near a site of its own, 1.4 Å from the nearest part of the defect, and has 2 O at 1.63 to 1.67 Å, 1 N at 1.74 Å and 1 Si at 2.25 Å.", "r²SCAN": -2.63, "HSE06": -2.59, "PBEsol": -2.5}, {"member": "O_N–v_N(-2)", "note": "The Si is on or near a site of its own, 1.6 Å from the nearest part of the defect, and has 2 O at 1.64 to 1.73 Å, 1 N at 1.93 Å and 2 Si at 2.29 to 2.36 Å.", "r²SCAN": -2.75, "HSE06": -2.68, "PBEsol": -2.59}, {"member": "O_N–v_N(0)", "note": "The Si is on or near a site of its own, 1.1 Å from the nearest part of the defect, and has 1 O at 1.66 Å, 1 N at 1.80 Å and 2 Si at 2.30 to 2.47 Å.", "HSE06": -0.87}, {"member": "O_N–v_Si(+1)", "note": "The Si is on or near a site of its own, 1.6 Å from the nearest part of the defect, and has 2 O at 1.62 to 1.63 Å and 2 N at 1.71 to 1.73 Å.", "HSE06": 0.88, "PBEsol": 0.83}, {"member": "O_N–v_Si(-1)", "note": "The Si is on or near a site of its own, 1.6 Å from the nearest part of the defect, and has 2 O at 1.62 Å and 2 N at 1.71 to 1.73 Å.", "r²SCAN": -0.2, "HSE06": -0.21, "PBEsol": -0.22}, {"member": "O_N–v_Si(-3)", "note": "The Si is part of the defect itself, on no site of Si's own or sharing one, and has 3 O at 1.60 to 1.67 Å and 1 N at 1.73 Å.", "r²SCAN": -1.19, "HSE06": -1.2, "PBEsol": -1.22}, {"member": "v_N(+1)", "note": "The Si is on or near a site of its own, 1.7 Å from the nearest part of the defect, and has 1 O at 1.61 Å and 2 N at 1.71 to 1.72 Å.", "r²SCAN": 0.71, "HSE06": 0.81, "PBEsol": 0.72}, {"member": "v_N(+3)", "note": "The Si is on or near a site of its own, 2.7 Å from the nearest part of the defect, and has 2 O at 1.59 to 1.93 Å, 2 N at 1.68 to 1.70 Å and 1 Si at 2.45 Å. In the search for starts, the same atoms had a lower state as another defect, so this one is metastable. ", "r²SCAN": 2.56, "HSE06": 2.62, "PBEsol": 2.48}, {"member": "v_N(-1)", "note": "The Si is on or near a site of its own, 1.2 Å from the nearest part of the defect, and has 1 O at 1.68 Å, 2 N at 1.84 to 1.93 Å and 2 Si at 2.45 to 2.46 Å.", "r²SCAN": -1.52, "HSE06": -1.43, "PBEsol": -1.4}, {"member": "v_O(+2)", "note": "The Si is on or near a site of its own, 2.2 Å from the nearest part of the defect, and has 3 N at 1.65 Å.", "r²SCAN": 1.67, "HSE06": 1.82, "PBEsol": 1.65}, {"member": "v_O(-2)", "note": "The Si is on or near a site of its own, 1.2 Å from the nearest part of the defect, and has 3 N at 1.77 to 2.10 Å and 2 Si at 2.37 to 2.41 Å.", "r²SCAN": -3.35, "HSE06": -3.29, "PBEsol": -3.12}, {"member": "v_O(0)", "note": "The Si is on or near a site of its own, 1.4 Å from the nearest part of the defect, and has 3 N at 1.75 to 1.76 Å.", "r²SCAN": -0.48, "HSE06": -0.42, "PBEsol": -0.39}, {"member": "v_O–v_O(+2)", "note": "The Si is on or near a site of its own, 1.4 Å from the nearest part of the defect, and has 3 N at 1.75 to 1.77 Å.", "r²SCAN": 0.52, "HSE06": 0.58, "PBEsol": 0.6}, {"member": "v_O–v_O(-2)", "note": "The Si is on or near a site of its own, 1.3 Å from the nearest part of the defect, and has 3 N at 1.75 to 1.96 Å and 1 Si at 2.31 Å.", "r²SCAN": -3.0, "HSE06": -2.96, "PBEsol": -2.79}, {"member": "v_O–v_O(0)", "note": "The Si is on or near a site of its own, 1.4 Å from the nearest part of the defect, and has 3 N at 1.75 to 1.76 Å.", "r²SCAN": -0.54, "HSE06": -0.48, "PBEsol": -0.45}, {"member": "v_Si(-4)", "note": "The Si is part of the defect itself, on no site of Si's own or sharing one, and has 2 N at 1.59 to 1.77 Å and 2 O at 1.69 to 1.71 Å.", "r²SCAN": -3.4, "HSE06": -3.42, "PBEsol": -3.33}, {"member": "v_Si(0)", "note": "The Si is on or near a site of its own, 1.5 Å from the nearest part of the defect, and has 1 O at 1.65 Å, 2 N at 1.74 to 1.78 Å and 1 Si at 2.49 Å.", "r²SCAN": -0.42, "HSE06": -0.35, "PBEsol": -0.36}]}, {"quantity": "the O 1s shift of any O that is bonded to H, or else of the defect's own O, or else of the one whose bonds it changes most, or if our count of bonds finds none, of the one within 5.5 Å that has the largest initial-state shift, against its own site in the perfect crystal (or, if it's on none, the mean of the sites), in eV", "methods_and_checks": ["Each is a ΔSCF shift in VASP, with a whole core hole, on r²SCAN's structure in a cell of 160 sites, and is positive for a higher binding energy. A small v is a vacancy. This method missed its lab check: r²SCAN's shifts of hosts' atoms were a mean 56% off those measured for the same bonds at surfaces, at interfaces and in films, mostly too large at charged defects and too small at neutral ones, and its shifts of guests were 89% off. That of Si–H in silicon had the wrong sign, and no metal's line was checked."], "members": [{"member": "N_O(-1)", "note": "The O is on or near a site of its own, 3.4 Å from the nearest part of the defect, and has 2 Si at 1.63 Å. It was chosen for its initial-state shift.", "r²SCAN": -0.67, "HSE06": -0.68, "PBEsol": -0.66}, {"member": "N_O–N_O(+2)", "note": "The O is on or near a site of its own, 3.3 Å from the nearest part of the defect, and has 2 Si at 1.63 Å. It was chosen for its initial-state shift.", "r²SCAN": 1.14, "HSE06": 1.19, "PBEsol": 1.12}, {"member": "N_O–O_N(0)", "note": "The O is part of the defect itself, on no site of O's own or sharing one, and has 3 Si at 1.73 to 1.91 Å.", "r²SCAN": 1.8, "HSE06": 1.83, "PBEsol": 1.74}, {"member": "N_O–v_O(-1)", "note": "The O is on or near a site of its own, 3.6 Å from the nearest part of the defect, and has 2 Si at 1.62 to 1.63 Å. It was chosen for its initial-state shift.", "r²SCAN": -0.65, "HSE06": -0.66, "PBEsol": -0.64}, {"member": "O_N(+1)", "note": "The O is part of the defect itself, on no site of O's own or sharing one, and has 3 Si at 1.77 to 1.80 Å.", "r²SCAN": 2.98, "HSE06": 3.04, "PBEsol": 2.9}, {"member": "O_N(-1)", "note": "The O is part of the defect itself, on no site of O's own or sharing one, and has 2 Si at 1.59 to 1.70 Å.", "r²SCAN": -1.87, "HSE06": -1.86, "PBEsol": -1.77}, {"member": "O_N–O_N(-2)", "note": "The O is part of the defect itself, on no site of O's own or sharing one, and has 2 Si at 1.63 to 1.74 Å.", "r²SCAN": -2.83, "HSE06": -2.8, "PBEsol": -2.67}, {"member": "O_N–v_N(-2)", "note": "The O is part of the defect itself, on no site of O's own or sharing one, and has 2 Si at 1.64 to 1.71 Å.", "r²SCAN": -3.05, "HSE06": -3.05, "PBEsol": -2.87}, {"member": "O_N–v_N(0)", "note": "The O is part of the defect itself, on no site of O's own or sharing one, and has 2 Si at 1.64 to 1.66 Å.", "r²SCAN": 0.35, "HSE06": 0.39, "PBEsol": 0.37}, {"member": "O_N–v_Si(+1)", "note": "The O is part of the defect itself, on no site of O's own or sharing one, and has 2 Si at 1.63 to 1.65 Å.", "HSE06": 0.86}, {"member": "O_N–v_Si(-1)", "note": "The O is part of the defect itself, on no site of O's own or sharing one, and has 2 Si at 1.62 to 1.63 Å.", "r²SCAN": -0.3, "HSE06": -0.28, "PBEsol": -0.28}, {"member": "O_N–v_Si(-3)", "note": "The O is part of the defect itself, on no site of O's own or sharing one, and has 2 Si at 1.60 Å.", "r²SCAN": -1.94, "HSE06": -1.94, "PBEsol": -1.88}, {"member": "v_N(+1)", "note": "The O is on or near a site of its own, 2.6 Å from the nearest part of the defect, and has 2 Si at 1.60 to 1.65 Å. It was chosen for its initial-state shift.", "r²SCAN": 0.91, "HSE06": 0.94, "PBEsol": 0.89}, {"member": "v_N(+3)", "note": "The O is on or near a site of its own, 4.6 Å from the nearest part of the defect, and has 3 Si at 1.76 to 1.93 Å. In the search for starts, the same atoms had a lower state as another defect, so this one is metastable. ", "r²SCAN": 2.73, "HSE06": 2.78, "PBEsol": 2.67}, {"member": "v_O(+2)", "note": "The O is on or near a site of its own, 3.3 Å from the nearest part of the defect, and has 2 Si at 1.62 Å. It was chosen for its initial-state shift.", "r²SCAN": 1.31, "HSE06": 1.32, "PBEsol": 1.29}, {"member": "v_O(-2)", "note": "The O is on or near a site of its own, 3.6 Å from the nearest part of the defect, and has 2 Si at 1.63 to 1.67 Å. It was chosen for its initial-state shift. With the hole the far atoms feel only part of the charge that they do of a hole in the perfect crystal (75% in PBEsol). So some charge may have fallen towards that hole, or another final state may lie close by, and this shift is less sure.", "r²SCAN": -2.02, "HSE06": -2.04, "PBEsol": -1.97}, {"member": "v_O–v_O(-2)", "note": "The O is on or near a site of its own, 3.4 Å from the nearest part of the defect, and has 2 Si at 1.63 Å. It was chosen for its initial-state shift.", "r²SCAN": -1.28, "HSE06": -1.28, "PBEsol": -1.25}, {"member": "v_Si(0)", "note": "The O is on or near a site of its own, 2.5 Å from the nearest part of the defect, and has 1 Si at 1.56 Å.", "r²SCAN": -3.76, "HSE06": -3.82, "PBEsol": -3.62}]}]}